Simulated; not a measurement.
{"formula": "Sr2ZnO3", "space_group": "Pnma", "property": "infrared spectrum", "method": {"name": "r²SCAN, from the harmonic vibrations at Γ and the Born charges", "program": "dft", "known_error": "In our tests of r²SCAN on 200 measured infrared and Raman lines of 41 crystals, half of the frequencies were within 1.6% and nine in ten within 7%, soft ones worst, but no intensity was compared with a measurement."}, "notes": ["By symmetry, the optical modes are 12Ag + 6B1g + 12B2g + 6B3g, seen in Raman spectra alone; 11B1u + 5B2u + 11B3u, seen in infrared spectra alone; and 6Au, seen in neither.", "The lines are at their harmonic, transverse frequencies. Stability away from Γ wasn't calculated. Only some are described one by one, mostly the strongest. Intensities are areas, averaged over directions and for a mole of the formula as it's written. A relative one has the largest as 100, and is null where symmetry forbids the line. Brackets give the direction of the field that is absorbed. Only the main shares of the kinetic energy are given. A line with no motion named may still stretch bonds.", "The remaining notes are on the crystal's structure and ground state.", "The gap in r²SCAN is typically 20 to 30% too narrow, by our tests."], "caution": "Some of these results are doubtful; see the notes after them.", "structure": {"cell": {"a": 7.223, "b": 3.485, "c": 13.917}, "sites": [["Sr", "4c", 0.0911, 0.25, 0.2175], ["Sr", "4c", 0.2197, 0.25, 0.9514], ["Zn", "4c", 0.1122, 0.25, 0.6248], ["O", "4c", 0.0195, 0.25, 0.4], ["O", "4c", 0.1656, 0.25, 0.7667], ["O", "4c", 0.3631, 0.25, 0.571]], "relaxed_in": "r²SCAN", "starting_structure": "a guess, made by putting other elements into another crystal's structure, and relaxing or resizing it with learned potentials"}, "values": {"infrared_active_lines": 27, "strongest_line_cm-1": 271, "its_intensity_km_per_mol": 698, "total_intensity_km_per_mol": 3384, "highest_polar_longitudinal_frequency_cm-1": 550, "lines": [{"frequency_cm-1": 57, "symmetry": "Ag", "relative_intensity": null, "raman_active": true, "kinetic_energy": "Sr 67%, Zn 20%"}, {"frequency_cm-1": 189, "symmetry": "B3u (∥ a)", "relative_intensity": 34, "raman_active": false, "kinetic_energy": "Sr 52%, O 27%, Zn 21%"}, {"frequency_cm-1": 205, "symmetry": "B1u (∥ c)", "relative_intensity": 37, "raman_active": false, "kinetic_energy": "Sr 61%, O 33%"}, {"frequency_cm-1": 253, "symmetry": "B2u (∥ b)", "relative_intensity": 29, "raman_active": false, "kinetic_energy": "O 91%"}, {"frequency_cm-1": 271, "symmetry": "B2u (∥ b)", "relative_intensity": 100, "raman_active": false, "kinetic_energy": "O 87%"}, {"frequency_cm-1": 286, "symmetry": "B1u (∥ c)", "relative_intensity": 82, "raman_active": false, "kinetic_energy": "O 79%"}, {"frequency_cm-1": 292, "symmetry": "B3u (∥ a)", "relative_intensity": 78, "raman_active": false, "kinetic_energy": "O 83%"}, {"frequency_cm-1": 398, "symmetry": "B3u (∥ a)", "relative_intensity": 25, "raman_active": false, "kinetic_energy": "O 87%", "motion": "stretches Zn–O"}, {"frequency_cm-1": 401, "symmetry": "B2u (∥ b)", "relative_intensity": 40, "raman_active": false, "kinetic_energy": "O 91%", "motion": "stretches Zn–O"}, {"frequency_cm-1": 530, "symmetry": "Ag", "relative_intensity": null, "raman_active": true, "kinetic_energy": "O 95%", "motion": "stretches Zn–O"}], "all_absorbing_lines_cm-1": [84, 102, 113, 129, 131, 150, 152, 167, 178, 179, 189, 205, 243, 253, 264, 271, 286, 292, 346, 376, 398, 401, 431, 451, 471, 500, 518], "their_relative_intensities": [0, 0, 0, 1, 3, 4, 2, 1, 1, 1, 34, 37, 8, 29, 2, 100, 82, 78, 4, 9, 25, 40, 6, 0, 7, 1, 8]}, "ground_state": {"method": "r²SCAN", "program": "dft", "energy_above_hull_meV_per_atom": 6, "magnetic_order": "none"}, "notes_on_the_results": {"notes": ["The second strongest line, at 286 cm⁻¹, is 82% as strong as the strongest, so a small error could make them change places.", "The Born charges, as means over directions and each element's atoms, are 2.44 for Sr, 1.89 for Zn and −2.26 for O."]}, "run_times": {"this_property": ["r²SCAN DFPT Γ-point phonons, permittivity and Born charges with their ground state (24 atoms, 30 k-points, 96-point k-mesh for the field's response in a reduced basis): 9.2 min on 16 vCPUs (AMD EPYC)."]}}